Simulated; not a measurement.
{"material": "R-3m B₁₃C₂(01-12) on Pmc2₁ AlInN₂(100) [wurtzite (11-20)]", "family": "metals on semiconductors and insulators", "design": {"substrate": "AlInN2", "film": "B13C2", "fit": 1}, "method": "One abrupt interface between two stoichiometric slabs in vacuum, at 0 K, with the film strained to the substrate. Indices are on the axes of each space group's standard setting. Each crystal was relaxed beforehand in r²SCAN+rVV10 in VASP. The learned potential PET-MAD ranked its faces and endings, and with D3 chose the arrangement, and but for magnetic metals and some other magnets set the film's thinning and inner displacements and each slab's far face, which DFT holds as they are. r²SCAN+rVV10 in our DFT code (PAW, 480 eV, dipole correction) relaxed up to 6 Å on each side of the interface, and the same atoms of each slab alone, for up to three pairs of endings. The values are those of the pair with the highest work of separation less the cost of its two cuts, which is the potential's less what the bare slabs gain in DFT. Band edges are those of the unstrained bulk crystals in HSE06, plus any spin–orbit shift from r²SCAN in VASP, lined up by the atoms' potentials in each slab's middle, and followed to the interface along any field there.", "check_against_measurements": {"summary": "The barriers were compared with published measurements on 249 pairs, whatever face was measured and with a pair's two barriers related by its measured gap, and were 0.45 eV off for electrons and 0.53 for holes (root mean square), with the largest misses on wide gaps. Their differences between two substrates under one metal beat predicting none, though for electrons only narrowly without the gaps of over 5 eV, but those between two metals on one substrate didn't: they were 0.44 eV off against 0.38, though 70% of those measured at 0.2 eV or more had the right sign. The works were compared with those of 62 pairs, mostly from liquid drops on ceramics or glass and then raised by 28% (the median by which the solid metals' calculated surface energies exceed their liquids' measured surface tensions), and were 0.76 J/m² too high on average, most of all on nitrides, SiC and diamond, and their differences were worse than predicting none (1.04 against 0.54 J/m²). The dipole is unchecked. Where two metals' barriers were calculated to differ by 0.65 eV or more, the measured difference was typically a third of that, so a ranking of metals is the calculation's, and may not hold in real contacts. The 25 electron barriers that were calculated at 0.6 eV or less, with 1.5 eV or more for holes, were 0.5 eV too low on average. About a fifth of the library was added after this comparison: most of its magnets, ordered alloys and semimetals, every crystal of over 24 atoms, and those with Pr, Nd or a noble gas. Eleven electron barriers with those metals, seven of them Cr's, were then 0.77 eV off, or 0.43 without Cr on BN, which was 2.2 eV too low. Three more were stopped unfinished.", "properties": {"electron barrier": {"bar": "missed, with an error in a change of substrate of 0.63 eV, against a bar of 0.40 and 1.31 for predicting no change", "least_change_taken_as_resolved": "0.65 eV"}, "hole barrier": {"bar": "missed, with an error in a change of substrate of 0.80 eV, against a bar of 0.40 and 1.71 for predicting no change", "least_change_taken_as_resolved": "0.8 eV"}}, "failed": {"a barrier's change between two metals on one substrate": "an error of 0.44 eV, against a bar of 0.40 and 0.38 for predicting no change", "work of separation": "an error in a change of 1.04 J/m², against a bar of 0.45 and 0.54 for predicting no change"}}, "known_limit": "Against measurements of liquid metals on crystals with a gap, this method's works of separation did worse than predicting no change. They are those of ideal, clean faces, and can be many times the measured ones, above all on diamond, SiC and nitrides.", "warnings": ["Under this face, AlInN₂'s ordered cell has planes with unlike shares of In and Al, where a random alloy's are alike. So its bare levels and the values belong to this ordering and ending, and needn't be the alloy's.", "AlInN₂ is a small ordered cell, which stands for a crystal whose mixed atoms are usually disordered. Its gap and band edges may differ from a random one's by a few tenths of an eV.", "Nothing tests how far the two crystals would react in time, or whether this interface could be grown. Other faces, endings or oxygen contents can give very different values."], "substrate": {"formula": "AlInN2", "space_group": "Pmc2_1", "lattice_lengths_A": [3.288, 5.762, 5.368], "face": "(100)", "cells_in_the_ending": 1, "outer_planes_before_relaxing": "Al₂N₂, In₂N₂ at 1.6 Å", "on_the_relaxed_bare_face": "each element's outermost atom lies at a depth of 0.0 Å for N, 0.3 Å for Al and 1.6 Å for In", "hse06_gap_eV": 2.51, "r2scan_rvv10_gap_without_spin_orbit_coupling_eV": 1.75, "spin_orbit_coupling_included": true, "bare_ionisation_energy_eV": 6.79, "bare_electron_affinity_eV": 4.28}, "film": {"formula": "B13C2", "space_group": "R-3m", "lattice_lengths_A": [5.644, 5.644, 12.078], "face": "(01-12)", "cells_in_the_ending": 1, "outer_planes_before_relaxing": "B₃, C at 0.6 Å, B₂ at 1.0 Å, B₃ at 1.5 Å", "on_the_relaxed_bare_face": "each element's outermost atom lies at a depth of 0.0 Å for B and 0.7 Å for C", "note": "The lattice lengths are the unstrained crystal's, and the bare levels the strained film's.", "bare_work_function_eV": 5.38}, "fit": "1 cell of B₁₃C₂(01-12) on 1 of AlInN₂(100), with [01-1-1] along [001], in 30.9 Å² and 93 atoms; the film is strained by +3.6% and +2.1% in the plane and −2.1% along its normal", "values": {"electron_barrier_eV": 0.33, "hole_barrier_eV": 2.18, "work_of_separation_J_per_m2": 3.98, "shortest_distance_across_A": 1.51, "interface_dipole_eV": 0.77}, "standard_errors": {}, "definitions": {"electron_barrier_eV": "The substrate's conduction edge less the Fermi level.", "hole_barrier_eV": "The Fermi level less the substrate's valence edge.", "work_of_separation_J_per_m2": "The energy to part the interface into two relaxed slabs, with the film still strained.", "shortest_distance_across_A": "The shortest distance between an atom of the substrate and one of the film.", "interface_dipole_eV": "How far joining raises the film's levels against the substrate's, from where a common vacuum level puts them."}, "search": ["the learned potential PET-MAD, with D3's dispersion, relaxed 96 placings of 6 pairs of endings, and has a work of separation of 4.04 J/m² for this one", "AlInN₂ ends, before relaxing and in one cell of its face, in Al₂N₂, In₂N₂ at 1.6 Å", "B₁₃C₂ ends, before relaxing and in one cell of its face, in B₃, C at 0.6 Å, B₂ at 1.0 Å, B₃ at 1.5 Å", "AlInN₂'s indices are on its ordered cell's axes, and its (100) is the (11-20) face of its parent wurtzite"], "other_endings": ["in the same DFT with AlInN₂ ending in In₂N₂, Al₂N₂ at 1.6 Å, which ranks 0.55 J/m² behind: electron barrier 0.21 eV, hole barrier 2.30 eV, dipole +1.97 eV and work of separation 3.43 J/m², with a bare ionisation energy of 5.71 eV for AlInN₂ and B–N nearest across (its joined cell's furthest atom, of In, moved 0.39 Å; less sure, for charge in r²SCAN's own bands)", "in the same DFT with AlInN₂ ending in In₂N₂, Al₂N₂ at 1.6 Å and B₁₃C₂ ending in B₃, B₃ at 1.2 Å, C at 1.6 Å, B₂ at 2.1 Å, which ranks 0.90 J/m² behind: electron barrier 0.14 eV, hole barrier 2.38 eV, dipole +1.84 eV and work of separation 3.44 J/m², with a bare ionisation energy of 5.71 eV for AlInN₂, a bare work function of 5.18 eV for B₁₃C₂ and B–N nearest across (its joined cell's furthest atom, of In, moved 0.71 Å; less sure, for charge in r²SCAN's own bands)"], "bonding": "shortest distance across 1.51 Å (B–N, the film's atom first); contacts within 1.17 times their covalent radii and 0.7 Å of both atoms' shortest: B–N 6.5 per nm² at 1.51–1.55 Å, C–Al 3.2 per nm² at 2.02 Å, B–Al 3.2 per nm² at 2.21 Å", "structure": {"cell_A": [[5.368, 0.0, 0.0], [0.0, 5.762, 0.0], [0.0, 0.0, 43.2]], "symbols": "In In N N Al Al N N In In N N Al Al N N In In N N Al Al N N In In N N Al Al N N In In N N Al Al N N In In N N Al Al N N B B B C B B B B B B B C B B B B B B C B B B B B B B C B B B B B B C B B B B B B B C B B B", "substrate_atoms": 48, "positions_from_the_learned_potential_A": [[0.07, 4.85, 6.94], [2.76, 0.91, 6.94], [2.13, 4.69, 6.9], [4.81, 1.07, 6.9], [2.67, 3.81, 8.46], [5.36, 1.95, 8.46], [4.55, 3.65, 8.44], [1.87, 2.11, 8.45], [5.36, 4.75, 10.12], [2.67, 1.01, 10.12], [2.18, 4.67, 10.13], [4.86, 1.1, 10.13], [2.7, 3.81, 11.76], [0.01, 1.96, 11.76], [4.57, 3.65, 11.76], [1.89, 2.11, 11.76], [0.0, 4.75, 13.4], [2.69, 1.01, 13.4], [2.19, 4.67, 13.4], [4.87, 1.09, 13.4], [2.7, 3.81, 15.05], [0.01, 1.96, 15.05], [4.57, 3.65, 15.05], [1.89, 2.11, 15.05], [0.0, 4.75, 16.69], [2.69, 1.01, 16.69], [2.19, 4.67, 16.69], [4.87, 1.09, 16.69], [2.7, 3.81, 18.34], [0.01, 1.96, 18.34], [4.57, 3.65, 18.34], [1.89, 2.11, 18.34], [0.0, 4.75, 19.98], [2.69, 1.01, 19.98], [2.19, 4.67, 19.98], [4.87, 1.09, 19.98], [2.7, 3.81, 21.61], [0.02, 1.96, 21.58], [4.59, 3.67, 21.68], [1.9, 2.11, 21.63], [5.33, 4.71, 23.42], [2.7, 1.01, 23.27], [2.13, 4.7, 23.21], [4.86, 1.02, 23.13], [2.57, 3.87, 24.82], [5.34, 1.82, 24.74], [4.42, 3.47, 24.98], [1.83, 2.1, 24.88], [5.14, 1.89, 36.3], [3.74, 2.7, 36.07], [3.74, 1.09, 36.07], [0.53, 4.77, 35.65], [5.21, 3.4, 35.45], [5.21, 0.39, 35.45], [2.59, 1.89, 35.01], [1.82, 4.77, 35.08], [0.86, 1.89, 34.95], [3.63, 0.39, 34.49], [3.64, 3.39, 34.49], [2.92, 4.77, 34.13], [5.19, 0.98, 33.72], [5.19, 2.8, 33.72], [3.6, 1.89, 33.5], [2.08, 4.77, 32.74], [0.51, 5.69, 32.51], [0.52, 3.85, 32.51], [2.78, 1.89, 32.1], [2.05, 0.48, 31.72], [2.05, 3.3, 31.72], [4.87, 4.77, 31.32], [3.95, 1.89, 31.26], [3.04, 4.77, 31.21], [0.49, 3.3, 30.8], [0.5, 0.49, 30.8], [5.14, 1.89, 30.44], [2.01, 3.86, 30.03], [2.02, 5.68, 30.02], [0.47, 4.78, 29.75], [4.29, 1.91, 29.06], [2.72, 2.79, 28.86], [2.72, 0.96, 28.83], [5.05, 4.8, 28.31], [4.24, 3.41, 28.05], [4.26, 0.44, 27.99], [1.67, 1.89, 27.67], [0.77, 4.78, 27.31], [5.24, 1.93, 27.54], [2.71, 0.4, 27.08], [2.65, 3.38, 27.23], [2.02, 4.75, 26.6], [4.18, 1.09, 26.38], [4.15, 2.86, 26.35], [2.57, 1.87, 26.15]], "relaxed_positions_A": [[0.07, 4.85, 6.94], [2.76, 0.91, 6.94], [2.13, 4.69, 6.9], [4.81, 1.07, 6.9], [2.67, 3.81, 8.46], [5.36, 1.95, 8.46], [4.55, 3.65, 8.44], [1.87, 2.11, 8.45], [5.36, 4.75, 10.12], [2.67, 1.01, 10.12], [2.18, 4.67, 10.13], [4.86, 1.1, 10.13], [2.7, 3.81, 11.76], [0.01, 1.96, 11.76], [4.57, 3.65, 11.76], [1.89, 2.11, 11.76], [0.0, 4.75, 13.4], [2.69, 1.01, 13.4], [2.19, 4.67, 13.4], [4.87, 1.09, 13.4], [2.7, 3.81, 15.05], [0.01, 1.96, 15.05], [4.57, 3.65, 15.05], [1.89, 2.11, 15.05], [0.0, 4.75, 16.69], [2.69, 1.01, 16.69], [2.19, 4.67, 16.69], [4.87, 1.09, 16.69], [2.7, 3.81, 18.34], [0.01, 1.96, 18.34], [4.57, 3.65, 18.34], [1.89, 2.11, 18.34], [0.0, 4.75, 19.98], [2.69, 1.01, 19.98], [2.19, 4.67, 19.98], [4.87, 1.09, 19.98], [2.69, 3.81, 21.61], [0.02, 1.96, 21.59], [4.58, 3.67, 21.68], [1.89, 2.11, 21.62], [5.33, 4.72, 23.42], [2.69, 1.02, 23.27], [2.13, 4.71, 23.21], [4.85, 1.03, 23.16], [2.56, 3.9, 24.83], [5.36, 1.87, 24.74], [4.42, 3.51, 24.99], [1.83, 2.12, 24.88], [5.17, 1.85, 36.35], [3.77, 2.65, 36.12], [3.77, 1.04, 36.13], [0.56, 4.72, 35.7], [5.24, 3.35, 35.51], [5.25, 0.34, 35.51], [2.63, 1.84, 35.06], [1.85, 4.72, 35.14], [0.9, 1.85, 35.0], [3.67, 0.34, 34.55], [3.67, 3.34, 34.54], [2.95, 4.72, 34.19], [5.22, 0.93, 33.78], [5.22, 2.75, 33.78], [3.63, 1.84, 33.55], [2.12, 4.72, 32.79], [0.55, 5.64, 32.57], [0.55, 3.81, 32.57], [2.81, 1.84, 32.15], [2.08, 0.43, 31.78], [2.08, 3.25, 31.78], [4.9, 4.72, 31.37], [3.98, 1.84, 31.31], [3.07, 4.72, 31.26], [0.53, 3.25, 30.86], [0.53, 0.44, 30.86], [5.16, 1.84, 30.47], [2.06, 3.85, 30.08], [2.06, 5.64, 30.06], [0.49, 4.74, 29.81], [4.3, 1.86, 29.1], [2.75, 2.73, 28.87], [2.74, 0.91, 28.86], [5.08, 4.76, 28.36], [4.27, 3.37, 28.08], [4.27, 0.39, 28.02], [1.7, 1.85, 27.69], [0.82, 4.73, 27.39], [5.27, 1.89, 27.57], [2.71, 0.37, 27.12], [2.66, 3.34, 27.24], [2.03, 4.72, 26.6], [4.16, 1.08, 26.42], [4.15, 2.86, 26.37], [2.57, 1.87, 26.17]], "largest_force_eV_per_A": 0.029}, "run_times": ["structure search with the learned potential PET-MAD and D3 (93 atoms): 367 s on 16 vCPUs (AMD EPYC).", "r²SCAN+rVV10 potentials and edges of a bulk crystal in our DFT code (8 atoms): 5 s on 16 vCPUs (AMD EPYC).", "HSE06 band edges of a bulk crystal in our DFT code (8 atoms): 9 s on 16 vCPUs (AMD EPYC).", "r²SCAN+rVV10 relaxation of a slab in our DFT code, 7 runs (45 to 93 atoms): 48 to 302 s each on 16 vCPUs (AMD EPYC, Intel Xeon).", "r²SCAN+rVV10 single point of a slab in our DFT code, 7 runs (45 to 93 atoms): 27 to 282 s each on 16 vCPUs (AMD EPYC, Intel Xeon)."]}